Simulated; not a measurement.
{"formula": "CeP7", "space_group": "P2_1/c", "property": "magnetic ground state among collinear orders", "method": {"name": "r²SCAN", "program": "dft", "known_error": "On compounds of Ce, Yb and the actinides in our tests, it told rightly whether a magnet has a net moment or is an antiferromagnet in 29 of 41, and gave moments to 30 of 43 that have no magnetic order. Its competing phases and elements may have used any of our builds. Put on one zero, their energies agreed within 0.13 meV per atom in nine of ten, but about one magnetic run in fifty ended in another state."}, "notes": ["The moments are spins alone, and a site's is that within a sphere whose radius is about 0.4 of its atom's shortest bond.", "r²SCAN leaves the 4f electron of trivalent Ce at the Fermi level, which can make an insulator a metal. A partly filled 4f shell has several states in r²SCAN, and a calculation can end in one that is up to 0.1 eV per atom above the lowest.", "In our tests on intermetallic compounds and pnictides of trivalent Ce, HSE06 narrowed the gap in over a third, and widened it in most others. So the gap in r²SCAN can be too wide as well as too narrow.", "The moment on Ce is the spin alone, without the orbital moment, which opposes the spin and is usually larger."], "caution": "Some of these results are doubtful; see the notes after them.", "structure": {"cell": {"a": 6.973, "b": 11.689, "c": 10.275, "beta": 129.39}, "sites": [["Ce", "4e", 0.1137, 0.1518, 0.2158], ["P", "4e", 0.1634, 0.0119, 0.5077], ["P", "4e", 0.2635, 0.5993, 0.6773], ["P", "4e", 0.2858, 0.7197, 0.2499], ["P", "4e", 0.2985, 0.6618, 0.0497], ["P", "4e", 0.3116, 0.0341, 0.9088], ["P", "4e", 0.3134, 0.1899, 0.0276], ["P", "4e", 0.362, 0.1139, 0.7377]], "relaxed_in": "r²SCAN", "starting_structure": "a guess, made by putting other elements into another crystal's structure, and relaxing or resizing it with learned potentials"}, "values": {"magnetic_order": "ferrimagnetic", "kind_of_order_is_decided_in_this_method": true, "net_moment_μB_per_formula_unit": 0.5, "magnetisation_T": 0.036, "site_moments_μB": {"Ce": [0.99, -0.99]}}, "ground_state": {"method": "r²SCAN", "program": "dft", "energy_above_hull_meV_per_atom": 0}, "notes_on_the_results": {"notes": ["By their coarse meshes of k-points, the list's energies can be several meV off.", "Learned potentials relaxed some other structures of this formula and put them higher, and DFT didn't calculate them, so one may still be lower.", "Spins are parallel out to 5.08 Å, and opposed in half of the Ce–Ce pairs at 5.63 Å and in half at 5.90 Å.", "This is the lowest state found from 14 collinear starts. The list's distances and energies, per Ce, are from rougher runs with fewer k-points, on the structure relaxed from parallel spins. The order that ends lowest has none at 5.08 Å, half at 5.63 Å, half at 5.90 Å and half at 5.98 Å opposed. With the full k-points, and relaxed only where that promised a gain, this state lies 7.4 meV per Ce below the state that is the list's zero. Relaxing this order promised next to no gain, so its structure is the one to which the parallel start relaxed. The list leaves out further states, from −3.3 up."]}}